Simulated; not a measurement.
{"reaction": "NbF5 + AlH(CH3)2 → NbHF4 + Al(CH3)2F", "what": "Exchange of ligands in the gas: F on Nb changes places with H on the Al of AlH(CH3)2.", "about": "One reaction of two uncharged molecules in the gas. The first is a precursor for atomic layer or chemical vapour deposition, a fragment of one or the product of its earlier exchanges, and the other a co-reactant, etchant, by-product or radical that it may meet. Such reactions run where doses overlap, and are only analogues of those on a surface. The reaction was listed by rule, so the same pair may react faster in another way, and its molecules may never have been made. Each is taken as a monomer, though some, such as BH3 and many of Al's, dimerise. Formulas show which atoms are joined, and no multiple bonds.", "method": {"program": "PySCF 2.15.1, in Gaussian basis sets with density fitting. Elements beyond Kr have scalar-relativistic core potentials, and lighter ones no relativity.", "search": "The learned potential OrbMol-v2 searched each molecule's shapes, conformers and spins. It sought the path from random guesses with the bonds half made, and by drawing the free molecules together, and followed each saddle down on both sides. Isomers of one complex are taken to interconvert freely.", "structures": "The lowest few forms of each molecule and the lowest path's saddles were relaxed in ωB97X-D3(BJ), in def2-TZVP with def2-SVP on C and H. So were that path's intermediates, and the reactants' complex and the deepest one where the potential binds them by over 34 kJ/mol, in one whole spin. That functional also gave the harmonic vibrations (by finite differences), the dipoles, the Mayer bond orders and the Hirshfeld charges, whose free atoms are spherical, spin-restricted Hartree–Fock ones.", "energies": "Single points on those structures in def2-TZVPD, with no counterpoise correction. ωB97M-V is the main method, and each molecule has the spin that is lowest in it. Open shells are unrestricted, and so is a singlet saddle, pair's complex or molecule with a partly filled d shell, where ωB97X-D3(BJ) finds that lower. Those states were tested for stability only in that functional, from which the others start. The d⁰ molecules of Cr, Ru and Os were tested too, unless a doubt says otherwise, but are taken as open shells only where all four functionals prefer that by 8 kJ/mol or more, since exact exchange favours it. Other singlet molecules are restricted and untested. r²SCAN has no exact exchange, and usually puts barriers too low. Spin–orbit coupling is left out, but for the levels of free O, OH and halogen atoms, which are from separate first-order PBE0 runs in our DFT code.", "CCSD(T)": "On restricted Hartree–Fock orbitals with a frozen core, in def2-TZVPP, plus MP2's change on going to def2-QZVPP. It isn't extrapolated to a complete basis. Transition metals' outer s and p shells, and the d shells of Ga to Br and In to I, are correlated in these valence bases with no counterpoise correction, which overbinds their saddles and complexes (by up to 26 kJ/mol, or 39%, in a few tests in MP2).", "thermal_terms": "Ideal gases at 1 bar, of rigid rotors with unscaled harmonic vibrations, each in one conformer. The entropy of modes under about 100 cm⁻¹ is damped by Grimme's formula. All the methods share these terms.", "rates": "Transition-state theory from the free reactants over each saddle, with Eckart's tunnelling. That is in series with their meeting, as hard spheres 5 Å across, and with the products' parting, by detailed balance with such a meeting (or for a single product, with its falling apart at kT/h). They're forward rates, in the limit of high pressure, with any complex in a steady state. An error of 10 kJ/mol changes one eightfold at 300 °C. The shared entropies' error can be tenfold too, and isn't in the spread."}, "known_errors": ["Against measurements on small molecules, ωB97M-V missed three of our five marks. Its reaction enthalpies are off by 7 kJ/mol on average (8%) in 27 cases with no transition metal, which passed, and by 20 (24%) in 14 with one, which missed. Its 16 rates of abstraction are off threefold on average, which passed. Its 12 other rates are off twentyfold, and their changes between like cases by 106%, which missed. The worst are its only two of transition metals: Ti(NMe2)4 with NH3 is ten million times too slow, for no known reason, and Fe(CO)4 with H2, which changes spin, 20,000 times too fast. Its 20 activation energies are off by 7 kJ/mol (42%), which missed. In that order CCSD(T), which lacks that Ti case, is off by 6%, 16%, elevenfold, eightfold and 21%. Four more cases have no calculated rate. Nearly all the rates are of silanes and germanes, and none is of Mo, W, Ru, Rh or Ir, nor of an exchange between centres, a silylation, an addition to an oxo or a transfer of O.", "In 47 random cases with a rate, most of them small, a separate search from other random starts gave one over ten times higher in 1 (2%), by 300,000 times, and over ten times lower in 2.", "DFT refines only the potential's lowest saddle for a stage, unless that fails. "], "molecules": {"NbF5": {"spin": "singlet", "reacting_bonds": ["Nb–F 1.87 Å, order 0.93"], "charges_e": ["Nb +1.16"], "dipole_D": 0.01, "symmetry_number": 6}, "AlH(CH3)2": {"spin": "singlet", "reacting_bonds": ["Al–H 1.59 Å, order 0.94"], "charges_e": ["Al +0.55"], "dipole_D": 0.75, "symmetry_number": 2}, "NbHF4": {"spin": "singlet", "reacting_bonds": ["Nb–H 1.73 Å, order 0.96"], "charges_e": ["Nb +1.05"], "dipole_D": 0.09, "symmetry_number": 2}, "Al(CH3)2F": {"spin": "singlet", "reacting_bonds": ["Al–F 1.67 Å, order 1.06"], "charges_e": ["Al +0.65"], "dipole_D": 1.97, "symmetry_number": 2}}, "reaction_enthalpy_at_298_K_kJ_mol": {"ωB97M-V": -37.2, "PW6B95-D3(BJ)": -36.8, "PBE0-D3(BJ)": -33.1, "r²SCAN-D4": -25.6, "CCSD(T)": -38.8, "range": "13.2 kJ/mol, 38% of their mean size", "signs": "agree"}, "of_which_zero_point_kJ_mol": 4.1, "reaction_entropy_at_298_K_J_mol_K": 12.9, "ωB97M-V_reaction_free_energy_at_1_bar_kJ_mol": {"100 °C": -42.2, "200 °C": -43.6, "300 °C": -45.1, "400 °C": -46.5}, "paths": [{"whole_spin": "singlet", "tries": 64, "path": "The lowest found. A lower one may exist.", "stages": [{"no_barrier": "On the potential the free reactants can fall together into an intermediate with both the old and the new bonds with no barrier. ωB97X-D3(BJ) single points at 23 places on that approach, from +2 to -159 kJ/mol over those molecules in their lowest spins, show none over 4 kJ/mol, though one between two of them wouldn't show, and that functional and basis tend to bind more than ωB97M-V does."}, {"no_barrier": "On the potential the free products can fall together into an intermediate with both the old and the new bonds with no barrier. ωB97X-D3(BJ) single points at 23 places on that approach, from +2 to -121 kJ/mol over those molecules in their lowest spins, show none over 4 kJ/mol, though one between two of them wouldn't show, and that functional and basis tend to bind more than ωB97M-V does."}], "lowest_complexes_found": [{"what": "the products' complex", "enthalpy_over_the_free_reactants_at_298_K_kJ_mol": {"ωB97M-V": -157.4, "PW6B95-D3(BJ)": -153.4, "PBE0-D3(BJ)": -141.9, "r²SCAN-D4": -145.4, "range": "15.5 kJ/mol, 10% of their mean size", "signs": "agree"}, "entropy_at_298_K_J_mol_K": -173.3, "parting": ["Nb–F 2.10 Å, order 0.39", "Al–H 3.98 Å, order 0.00"], "forming": ["Nb–H 1.72 Å, order 0.98", "Al–F 1.83 Å, order 0.54"], "other_bonds_between_the_two": ["F–Al 1.84 Å, order 0.53"], "charge_on_the_first_reactants_atoms_e": -0.07}, {"what": "an intermediate with both the old and the new bonds", "enthalpy_over_the_free_reactants_at_298_K_kJ_mol": {"ωB97M-V": -133.6, "PW6B95-D3(BJ)": -136.7, "PBE0-D3(BJ)": -131.0, "r²SCAN-D4": -136.1, "range": "5.7 kJ/mol, 4% of their mean size", "signs": "agree"}, "entropy_at_298_K_J_mol_K": -170.6, "parting": ["Nb–F 2.10 Å, order 0.37", "Al–H 1.77 Å, order 0.33"], "forming": ["Nb–H 1.89 Å, order 0.62", "Al–F 1.81 Å, order 0.58"], "other_bonds_between_the_two": ["Nb–Al 2.98 Å, order 0.17"], "charge_on_the_first_reactants_atoms_e": -0.04}, {"what": "the reactants' complex", "enthalpy_over_the_free_reactants_at_298_K_kJ_mol": {"ωB97M-V": -97.6, "PW6B95-D3(BJ)": -99.4, "PBE0-D3(BJ)": -93.4, "r²SCAN-D4": -100.8, "range": "7.4 kJ/mol, 8% of their mean size", "signs": "agree"}, "entropy_at_298_K_J_mol_K": -177.2, "parting": ["Nb–F 2.09 Å, order 0.37", "Al–H 1.58 Å, order 0.96"], "forming": ["Nb–H 3.99 Å, order 0.00", "Al–F 1.79 Å, order 0.60"], "other_bonds_between_the_two": ["Nb–C 2.34 Å, order 0.74"], "charge_on_the_first_reactants_atoms_e": -0.05}]}], "rates": {"no_saddle": "The methods enter only by the reaction's free energy, so their agreement says nothing of the rate's error.", "°C": [100, 200, 300, 400], "log10_rate_constant_cm3_per_molecule_and_s": {"hard spheres": [-9.5, -9.4, -9.4, -9.4]}, "ωB97M-V_log10_chance_per_collision": [0.0, 0.0, 0.0, 0.0], "ωB97M-V_limited_at_300_°C_by": "the reactants' meeting, so this is only a ceiling, and the need to line up can make the real rate far lower"}, "run_times": ["search over shapes, conformers and spins, with the learned potential OrbMol-v2, 4 runs (6 to 10 atoms): 15 to 25 s each on 4 vCPUs (AMD EPYC).", "ωB97X-D3(BJ) relaxations and vibrations, and single points in four functionals, in PySCF, 2 runs (6 atoms): 133 to 174 s each on 8 vCPUs (AMD EPYC).", "ωB97X-D3(BJ) relaxations and vibrations, and single points in four functionals, in PySCF, 2 runs (10 atoms): 106 to 127 s each on 4 vCPUs (AMD EPYC).", "search for a reaction's path, with the learned potential OrbMol-v2 (16 atoms): 159 s on 16 vCPUs (Intel Xeon).", "ωB97X-D3(BJ) single points along a path, in PySCF, 2 runs (16 atoms): 262 to 273 s each on 16 vCPUs (AMD EPYC).", "ωB97X-D3(BJ) relaxation of a complex, its vibrations, and single points in four functionals, in PySCF, 3 runs (16 atoms): 949 to 1,450 s each on 16 vCPUs (AMD EPYC).", "CCSD(T) in a triple-zeta basis, and MP2 in that and a quadruple-zeta one, in PySCF, 3 runs (6 to 10 atoms): 176 to 463 s each on 8 vCPUs (AMD EPYC).", "CCSD(T) in a triple-zeta basis, and MP2 in that and a quadruple-zeta one, in PySCF (10 atoms): 158 s on 4 vCPUs (AMD EPYC)."]}